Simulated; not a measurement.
{"material": "Fm-3m HfN(100) on P2₁/c TaON(11-1)", "family": "metals on semiconductors and insulators", "design": {"substrate": "TaON", "film": "HfN", "fit": 1}, "method": "One abrupt interface between two stoichiometric slabs in vacuum, at 0 K, with the film strained to the substrate. Indices are on the axes of each space group's standard setting. Each crystal was relaxed beforehand in r²SCAN+rVV10 in VASP. The learned potential PET-MAD ranked its faces and endings, and with D3 chose the arrangement, and but for magnetic metals and some other magnets set the film's thinning and inner displacements and each slab's far face, which DFT holds as they are. r²SCAN+rVV10 in our DFT code (PAW, 480 eV, dipole correction) relaxed up to 6 Å on each side of the interface, and the same atoms of each slab alone, for up to three pairs of endings. The values are those of the pair with the highest work of separation less the cost of its two cuts, which is the potential's less what the bare slabs gain in DFT. Band edges are those of the unstrained bulk crystals in HSE06, plus any spin–orbit shift from r²SCAN in VASP, lined up by the atoms' potentials in each slab's middle, and followed to the interface along any field there.", "check_against_measurements": {"summary": "The barriers were compared with published measurements on 249 pairs, whatever face was measured and with a pair's two barriers related by its measured gap, and were 0.45 eV off for electrons and 0.53 for holes (root mean square), with the largest misses on wide gaps. Their differences between two substrates under one metal beat predicting none, though for electrons only narrowly without the gaps of over 5 eV, but those between two metals on one substrate didn't: they were 0.44 eV off against 0.38, though 70% of those measured at 0.2 eV or more had the right sign. The works were compared with those of 62 pairs, mostly from liquid drops on ceramics or glass and then raised by 28% (the median by which the solid metals' calculated surface energies exceed their liquids' measured surface tensions), and were 0.76 J/m² too high on average, most of all on nitrides, SiC and diamond, and their differences were worse than predicting none (1.04 against 0.54 J/m²). The dipole is unchecked. Where two metals' barriers were calculated to differ by 0.65 eV or more, the measured difference was typically a third of that, so a ranking of metals is the calculation's, and may not hold in real contacts. The 25 electron barriers that were calculated at 0.6 eV or less, with 1.5 eV or more for holes, were 0.5 eV too low on average. About a fifth of the library was added after this comparison: most of its magnets, ordered alloys and semimetals, every crystal of over 24 atoms, and those with Pr, Nd or a noble gas. Eleven electron barriers with those metals, seven of them Cr's, were then 0.77 eV off, or 0.43 without Cr on BN, which was 2.2 eV too low. Three more were stopped unfinished.", "properties": {"electron barrier": {"bar": "missed, with an error in a change of substrate of 0.63 eV, against a bar of 0.40 and 1.31 for predicting no change", "least_change_taken_as_resolved": "0.65 eV"}, "hole barrier": {"bar": "missed, with an error in a change of substrate of 0.80 eV, against a bar of 0.40 and 1.71 for predicting no change", "least_change_taken_as_resolved": "0.8 eV"}}, "failed": {"a barrier's change between two metals on one substrate": "an error of 0.44 eV, against a bar of 0.40 and 0.38 for predicting no change", "work of separation": "an error in a change of 1.04 J/m², against a bar of 0.45 and 0.54 for predicting no change"}}, "known_limit": "Against measurements of liquid metals on crystals with a gap, this method's works of separation did worse than predicting no change. They are those of ideal, clean faces, and can be many times the measured ones, above all on diamond, SiC and nitrides.", "warnings": ["Nothing tests how far the two crystals would react in time, or whether this interface could be grown. Other faces, endings or oxygen contents can give very different values."], "caution": "Some of these results are doubtful; see the notes after them.", "substrate": {"formula": "TaON", "space_group": "P2_1/c", "lattice_lengths_A": [4.957, 5.031, 5.174], "face": "(11-1)", "cells_in_the_ending": 1, "outer_planes_before_relaxing": "O, N₂ at 0.4 Å, Ta₂O at 1.0 Å, Ta₂O at 1.4 Å", "on_the_relaxed_bare_face": "each element's outermost atom lies at a depth of 0.0 Å for O, 0.3 Å for N and 0.8 Å for Ta", "hse06_gap_eV": 3.08, "r2scan_rvv10_gap_without_spin_orbit_coupling_eV": 2.31, "spin_orbit_coupling_included": true, "bare_ionisation_energy_eV": 7.29, "bare_electron_affinity_eV": 4.21}, "film": {"formula": "HfN", "space_group": "Fm-3m", "lattice_lengths_A": [4.514, 4.514, 4.514], "face": "(100)", "cells_in_the_ending": 1, "outer_planes_before_relaxing": "HfN, HfN at 2.3 Å", "on_the_relaxed_bare_face": "each element's outermost atom lies at a depth of 0.0 Å for N and 0.2 Å for Hf", "note": "The lattice lengths are the unstrained crystal's, and the bare levels the strained film's.", "bare_work_function_eV": 2.19}, "fit": "4 cells of HfN(100) on 1 of TaON(11-1), with [01-1] along [101], in 41.5 Å² and 120 atoms; the film is strained by +3.0% and −1.1% in the plane and −0.1% along its normal", "values": {"electron_barrier_eV": 0.13, "hole_barrier_eV": 2.94, "work_of_separation_J_per_m2": 2.09, "shortest_distance_across_A": 2.06, "interface_dipole_eV": -2.15}, "standard_errors": {"electron_barrier_eV": 0.2, "hole_barrier_eV": 0.2, "interface_dipole_eV": 0.2}, "definitions": {"electron_barrier_eV": "The substrate's conduction edge less the Fermi level.", "hole_barrier_eV": "The Fermi level less the substrate's valence edge.", "work_of_separation_J_per_m2": "The energy to part the interface into two relaxed slabs, with the film still strained.", "shortest_distance_across_A": "The shortest distance between an atom of the substrate and one of the film.", "interface_dipole_eV": "How far joining raises the film's levels against the substrate's, from where a common vacuum level puts them.", "standard_errors": "Rough allowances for tied endings, a field in a slab, charge in r²SCAN's bands or a semimetal's gap on the k-mesh. They aren't statistical, and leave out the method's own error."}, "search": ["the learned potential PET-MAD, with D3's dispersion, relaxed 32 placings, and has a work of separation of 2.02 J/m² for this one", "TaON ends, before relaxing and in one cell of its face, in O, N₂ at 0.4 Å, Ta₂O at 1.0 Å, Ta₂O at 1.4 Å", "HfN ends, before relaxing and in one cell of its face, in HfN, HfN at 2.3 Å"], "other_endings": [], "bonding": "shortest distance across 2.06 Å (Hf–O, the film's atom first); contacts within 1.17 times their covalent radii and 0.7 Å of both atoms' shortest: Hf–O 4.8 per nm² at 2.06–2.26 Å, Hf–N 7.2 per nm² at 2.16–2.52 Å, Hf–Ta 2.4 per nm² at 2.94 Å", "structure": {"cell_A": [[6.544, 0.0, 0.0], [3.104, 6.344, 0.0], [0.0, 0.0, 44.8]], "symbols": "O N N Ta O Ta Ta O Ta N N O O N N Ta O Ta Ta O Ta N N O O N N Ta O Ta Ta O Ta N N O O N N Ta O Ta Ta O Ta N N O O N N Ta O Ta Ta O Ta N N O O N N Ta O Ta Ta O Ta N N O Hf N Hf N Hf N Hf N Hf N Hf N Hf N Hf N Hf N Hf N Hf N Hf N Hf N Hf N Hf N Hf N Hf N Hf N Hf N Hf N Hf N Hf N Hf N Hf N", "substrate_atoms": 72, "positions_from_the_learned_potential_A": [[4.09, 2.14, 6.97], [1.19, 1.32, 7.27], [5.75, 4.39, 7.31], [5.87, 2.36, 7.74], [5.66, 0.14, 7.73], [4.27, 5.79, 7.98], [7.48, 5.06, 8.29], [2.9, 4.21, 8.02], [2.66, 2.19, 8.32], [3.01, 0.14, 8.75], [7.35, 3.15, 8.99], [4.77, 2.34, 9.34], [3.97, 6.03, 9.91], [7.83, 5.36, 10.3], [2.56, 2.02, 10.49], [5.97, 6.26, 10.79], [5.7, 4.27, 11.0], [7.72, 3.4, 11.03], [4.4, 2.72, 11.26], [6.41, 1.86, 11.34], [9.21, 6.25, 11.53], [3.02, 4.14, 11.79], [4.26, 0.79, 12.02], [1.55, 0.07, 12.35], [7.42, 3.72, 13.02], [4.73, 3.01, 13.35], [9.07, 6.0, 13.58], [2.87, 3.9, 13.84], [2.6, 1.92, 14.07], [4.59, 1.08, 14.11], [1.28, 0.36, 14.32], [6.38, 5.86, 14.36], [6.11, 3.89, 14.59], [6.45, 1.78, 14.85], [4.24, 4.77, 15.08], [8.1, 4.06, 15.41], [4.32, 1.37, 16.08], [1.63, 0.65, 16.42], [5.96, 3.65, 16.65], [6.31, 1.54, 16.91], [9.14, 5.91, 17.14], [4.59, 5.07, 17.18], [7.83, 4.35, 17.38], [3.27, 3.51, 17.42], [3.0, 1.53, 17.65], [6.45, 5.77, 17.91], [7.68, 2.42, 18.14], [4.99, 1.71, 18.48], [4.32, 5.36, 19.15], [8.15, 4.64, 19.5], [2.86, 1.28, 19.73], [6.29, 5.51, 19.94], [6.04, 3.56, 20.33], [1.48, 2.7, 20.22], [4.7, 1.98, 20.42], [6.67, 1.16, 20.45], [3.0, 5.53, 20.68], [3.35, 3.43, 20.96], [4.57, 0.05, 21.21], [4.98, 5.84, 21.61], [1.33, 2.65, 22.26], [4.89, 2.15, 22.57], [2.85, 5.21, 22.73], [3.18, 3.2, 23.02], [3.01, 0.98, 24.17], [4.85, 0.22, 23.24], [4.69, 5.87, 23.53], [6.67, 5.04, 23.43], [6.39, 3.0, 23.68], [6.57, 0.93, 24.22], [4.61, 4.07, 24.36], [1.88, 3.45, 24.49], [7.59, 5.65, 37.64], [6.0, 4.07, 37.83], [5.99, 4.07, 35.48], [7.59, 5.65, 35.51], [7.59, 5.65, 33.24], [5.99, 4.07, 33.24], [5.99, 4.07, 30.99], [7.59, 5.66, 30.99], [7.6, 5.64, 28.72], [5.99, 4.07, 28.66], [5.86, 4.08, 26.38], [7.59, 5.66, 26.45], [4.32, 5.65, 37.64], [2.73, 4.07, 37.83], [2.72, 4.07, 35.48], [4.32, 5.65, 35.51], [4.31, 5.65, 33.24], [2.72, 4.07, 33.24], [2.71, 4.07, 30.99], [4.31, 5.65, 31.0], [4.31, 5.65, 28.75], [2.72, 4.07, 28.64], [2.68, 4.03, 26.28], [4.3, 5.72, 26.53], [7.67, 2.48, 37.64], [6.08, 0.9, 37.83], [6.08, 0.89, 35.48], [7.67, 2.48, 35.51], [7.67, 2.48, 33.24], [6.08, 0.9, 33.24], [6.08, 0.89, 31.0], [7.67, 2.48, 31.03], [7.66, 2.49, 28.79], [6.08, 0.89, 28.67], [6.15, 0.99, 26.33], [7.72, 2.43, 26.69], [4.4, 2.48, 37.64], [2.81, 0.9, 37.83], [2.81, 0.89, 35.48], [4.4, 2.48, 35.51], [4.4, 2.48, 33.24], [2.8, 0.9, 33.24], [2.81, 0.89, 30.99], [4.4, 2.48, 31.02], [4.4, 2.48, 28.77], [2.82, 0.88, 28.68], [2.86, 0.9, 26.44], [4.35, 2.45, 26.6]], "relaxed_positions_A": [[4.09, 2.14, 6.97], [1.19, 1.32, 7.27], [5.75, 4.39, 7.31], [5.87, 2.36, 7.74], [5.66, 0.14, 7.73], [4.27, 5.79, 7.98], [7.48, 5.06, 8.29], [2.9, 4.21, 8.02], [2.66, 2.19, 8.32], [3.01, 0.14, 8.75], [7.35, 3.15, 8.99], [4.77, 2.34, 9.34], [3.97, 6.03, 9.91], [7.83, 5.36, 10.3], [2.56, 2.02, 10.49], [5.97, 6.26, 10.79], [5.7, 4.27, 11.0], [7.72, 3.4, 11.03], [4.4, 2.72, 11.26], [6.41, 1.86, 11.34], [9.21, 6.25, 11.53], [3.02, 4.14, 11.79], [4.26, 0.79, 12.02], [1.55, 0.07, 12.35], [7.42, 3.72, 13.02], [4.73, 3.01, 13.35], [9.07, 6.0, 13.58], [2.87, 3.9, 13.84], [2.6, 1.92, 14.07], [4.59, 1.08, 14.11], [1.28, 0.36, 14.32], [6.38, 5.86, 14.36], [6.11, 3.89, 14.59], [6.45, 1.78, 14.85], [4.24, 4.77, 15.08], [8.1, 4.06, 15.41], [4.32, 1.37, 16.08], [1.63, 0.65, 16.42], [5.96, 3.65, 16.65], [6.31, 1.54, 16.91], [9.14, 5.91, 17.14], [4.59, 5.07, 17.18], [7.83, 4.35, 17.38], [3.27, 3.51, 17.42], [3.0, 1.53, 17.65], [6.45, 5.77, 17.91], [7.68, 2.42, 18.14], [4.99, 1.71, 18.48], [4.32, 5.36, 19.15], [8.15, 4.64, 19.48], [2.85, 1.27, 19.72], [6.29, 5.52, 19.97], [6.05, 3.56, 20.32], [1.49, 2.69, 20.23], [4.69, 1.99, 20.44], [6.67, 1.15, 20.44], [2.99, 5.52, 20.69], [3.35, 3.45, 20.94], [4.54, 0.04, 21.23], [4.97, 5.82, 21.61], [1.34, 2.64, 22.25], [4.92, 2.17, 22.54], [2.84, 5.24, 22.74], [3.2, 3.25, 23.04], [3.04, 0.98, 24.16], [4.85, 0.23, 23.24], [4.66, 5.87, 23.56], [6.64, 5.02, 23.44], [6.39, 3.01, 23.68], [6.55, 0.97, 24.24], [4.57, 4.05, 24.45], [1.89, 3.46, 24.48], [7.67, 5.67, 37.62], [6.08, 4.08, 37.81], [6.07, 4.08, 35.47], [7.67, 5.67, 35.49], [7.67, 5.67, 33.22], [6.07, 4.08, 33.22], [6.07, 4.09, 30.95], [7.66, 5.68, 31.0], [7.69, 5.66, 28.72], [6.07, 4.09, 28.64], [5.96, 4.1, 26.37], [7.66, 5.69, 26.45], [4.4, 5.67, 37.62], [2.81, 4.08, 37.81], [2.8, 4.08, 35.47], [4.4, 5.67, 35.49], [4.39, 5.67, 33.22], [2.8, 4.08, 33.22], [2.79, 4.1, 30.95], [4.4, 5.67, 31.0], [4.38, 5.68, 28.74], [2.81, 4.09, 28.59], [2.8, 4.05, 26.24], [4.38, 5.75, 26.51], [7.75, 2.5, 37.62], [6.16, 0.91, 37.81], [6.16, 0.91, 35.47], [7.75, 2.5, 35.49], [7.75, 2.5, 33.22], [6.16, 0.91, 33.22], [6.16, 0.9, 30.96], [7.75, 2.5, 31.02], [7.75, 2.52, 28.76], [6.15, 0.92, 28.66], [6.21, 0.99, 26.37], [7.82, 2.43, 26.67], [4.48, 2.5, 37.62], [2.89, 0.91, 37.81], [2.89, 0.91, 35.47], [4.48, 2.5, 35.49], [4.48, 2.5, 33.22], [2.88, 0.91, 33.22], [2.89, 0.91, 30.95], [4.48, 2.5, 31.01], [4.47, 2.51, 28.75], [2.9, 0.9, 28.66], [2.92, 0.93, 26.42], [4.45, 2.45, 26.59]], "largest_force_eV_per_A": 0.069}, "notes_on_the_results": {"warnings": ["The Fermi level has reached r²SCAN's own conduction band, whose carriers hold it back, so the barriers are less sure. The edges are read just behind the relaxed atoms."]}, "run_times": ["structure search with the learned potential PET-MAD and D3 (120 atoms): 321 s on 16 vCPUs (AMD EPYC).", "r²SCAN+rVV10 potentials and edges of a bulk crystal in our DFT code (12 atoms): 6 s on 16 vCPUs (AMD EPYC).", "HSE06 band edges of a bulk crystal in our DFT code (12 atoms): 8 s on 16 vCPUs (AMD EPYC).", "r²SCAN+rVV10 relaxation of a slab in our DFT code, 3 runs (48 to 120 atoms): 192 to 790 s each on 16 vCPUs (Intel Xeon).", "r²SCAN+rVV10 single point of a slab in our DFT code, 3 runs (48 to 120 atoms): 154 to 361 s each on 16 vCPUs (Intel Xeon)."]}